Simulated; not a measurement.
{"formula": "YSc4Si4", "space_group": "P2_12_12_1", "property": "magnetic ground state among collinear orders", "method": {"name": "r²SCAN", "program": "dft", "known_error": "On metals with no moment on V to Ni or in an f shell in our tests, it told rightly whether a magnet has a net moment or is an antiferromagnet in 4 of 7, gave moments to 7 of 18 that have no magnetic order, and made weak magnets' moments several times too large. Its competing phases and elements may have used any of our builds. Put on one zero, their energies agreed within 0.13 meV per atom in nine of ten, but about one magnetic run in fifty ended in another state."}, "notes": ["The moments are spins alone, and a site's is that within a sphere whose radius is about 0.4 of its atom's shortest bond.", "A label such as Sc1 counts that element's sites, in the structure's order.", "The polarisation is averaged over about 0.1 eV."], "caution": "Some of these results are doubtful; see the notes after them.", "structure": {"cell": {"a": 7.026, "b": 7.303, "c": 13.841}, "sites": [["Y", "4a", 0.2353, 0.1772, 0.1564], ["Sc", "4a", 0.0738, 0.6748, 0.8769], ["Sc", "4a", 0.0746, 0.6779, 0.1264], ["Sc", "4a", 0.0959, 0.5046, 0.5011], ["Sc", "4a", 0.2276, 0.1825, 0.8523], ["Si", "4a", 0.0268, 0.3698, 0.0014], ["Si", "4a", 0.0895, 0.4632, 0.7121], ["Si", "4a", 0.1045, 0.4737, 0.2924], ["Si", "4a", 0.2246, 0.1103, 0.4992]], "relaxed_in": "r²SCAN", "starting_structure": "a guess, made by putting other elements into another crystal's structure, and relaxing or resizing it with learned potentials"}, "values": {"magnetic_order": "ferromagnetic", "kind_of_order_is_decided_in_this_method": false, "net_moment_μB_per_formula_unit": 1.24, "magnetisation_T": 0.082, "site_moments_μB": {"Y": 0.08, "Sc1": 0.11, "Sc2": 0.11, "Sc3": 0.18, "Sc4": 0.16}, "spin_polarisation_at_fermi_level_percent": 29, "list_of_orders": [{"order": "parallel spins", "energy_meV_per_magnetic_atom": 0}, {"order": "no moments", "energy_meV_per_magnetic_atom": 3.0}]}, "ground_state": {"method": "r²SCAN", "program": "dft", "energy_above_hull_meV_per_atom": 15}, "notes_on_the_results": {"notes": ["By their coarse meshes of k-points, the list's energies can be several meV off.", "The magnetic order is undecided, since the lowest states are too close to rank with confidence. One of them has no moments, and the values are for another. DFT often gives a metal weak moments that the real one lacks, so this one's may not be real.", "This is the lowest state found from 11 collinear starts. The list's distances and energies, per Sc, are from rougher runs with fewer k-points, on the structure relaxed from parallel spins. With the two compared states relaxed and with the full k-points, the best other state lies 2.4 meV per Sc higher."]}}